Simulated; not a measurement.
{"material": "Immm CsO(010) on R-3c Ga₂O₃(0001)", "family": "junctions of semiconductors and insulators", "design": {"substrate": "Ga2O3 R-3c", "film": "CsO", "fit": 1}, "method": "One abrupt interface between two stoichiometric slabs in vacuum, at 0 K, with the film strained to the substrate. Indices are on the axes of each space group's standard setting. Each crystal was relaxed beforehand in r²SCAN+rVV10 in VASP. The learned potential PET-MAD ranked its faces and endings, and with D3 chose the arrangement, and but for magnetic metals and some other magnets set the film's thinning and inner displacements and each slab's far face, which DFT holds as they are. r²SCAN+rVV10 in our DFT code (PAW, 480 eV, dipole correction) relaxed up to 6 Å on each side of the interface, and the same atoms of each slab alone, for up to three pairs of endings. The values are those of the pair with the highest work of separation less the cost of its two cuts, which is the potential's less what the bare slabs gain in DFT. Band edges are those of the unstrained bulk crystals in HSE06, plus any spin–orbit shift from r²SCAN in VASP, lined up by the atoms' potentials in each slab's middle, and followed to the interface along any field there.", "check_against_measurements": {"summary": "The valence offsets were compared with published measurements on 103 pairs, whatever face was measured, and the conduction offsets on 40, many of them derived from measured gaps. They were 0.91 and 0.93 eV off (root mean square). Half of the valence offsets were within 0.38 eV, but 19 missed by over 1 eV, and the worst by 3.9 eV. Sorted afterwards, those with a face that is said to be made neutral by a partly filled plane, or with a warning of a field, did no better than predicting no change, and those with a gap of over 6 eV were about 1.2 eV off. The work and the dipole are unchecked. About a fifth of the library was added after this comparison: most of its magnets, ordered alloys and semimetals, every crystal of over 24 atoms, and those with Pr, Nd or a noble gas.", "properties": {"valence offset": {"bar": "missed, with a mean error in a change of 0.92 eV, against a bar of 0.35 and 1.76 for predicting no change", "least_change_taken_as_resolved": "0.95 eV"}, "conduction offset": {"bar": "missed, with a mean error in a change of 0.70 eV, against a bar of 0.35 and 1.42 for predicting no change", "least_change_taken_as_resolved": "0.95 eV"}}}, "known_limit": "Our DFT code often warns that a k-mesh, which is shifted off Γ, lacks the crystal's symmetry. For 107 bulk crystals with that warning, the HSE06 gaps were within 0.1 eV of VASP's. Its effect on the slabs is untested.", "warnings": ["Nothing tests how far the two crystals would react in time, or whether this interface could be grown. Other faces, endings or oxygen contents can give very different values."], "caution": "Some of these results are doubtful; see the notes after them.", "substrate": {"formula": "Ga2O3", "space_group": "R-3c", "lattice_lengths_A": [4.985, 4.985, 13.421], "face": "(0001)", "cells_in_the_ending": 1, "outer_planes_before_relaxing": "Ga, O₃ at 0.8 Å, Ga at 1.6 Å, Ga at 2.2 Å", "on_the_relaxed_bare_face": "each element's outermost atom lies at a depth of 0.0 Å for Ga and 0.1 Å for O", "hse06_gap_eV": 4.63, "r2scan_rvv10_gap_without_spin_orbit_coupling_eV": 3.53, "spin_orbit_coupling_included": true, "bare_ionisation_energy_eV": 7.95, "bare_electron_affinity_eV": 3.31}, "film": {"formula": "CsO", "space_group": "Immm", "lattice_lengths_A": [4.281, 6.384, 7.485], "face": "(010)", "cells_in_the_ending": 1, "outer_planes_before_relaxing": "O, Cs₂ at 0.8 Å, O at 1.5 Å", "on_the_relaxed_bare_face": "each element's outermost atom lies at a depth of 0.0 Å for O and 0.6 Å for Cs", "note": "The lattice lengths are the unstrained crystal's, and the bare levels the strained film's.", "hse06_gap_eV": 3.23, "r2scan_rvv10_gap_without_spin_orbit_coupling_eV": 2.08, "spin_orbit_coupling_included": true, "bare_ionisation_energy_eV": 3.25, "bare_electron_affinity_eV": 0.02}, "fit": "2 cells of CsO(010) on 3 of Ga₂O₃(0001), with [10-1] along [10-10], in 64.6 Å² and 168 atoms; the film is strained by +0.9% and −0.1% in the plane and −0.1% along its normal", "values": {"valence_offset_eV": 2.87, "conduction_offset_eV": 1.47, "work_of_separation_J_per_m2": 1.27, "shortest_distance_across_A": 1.9, "interface_dipole_eV": -1.82, "alignment": "staggered (type II), with the lower conduction edge in Ga₂O₃ and the higher valence edge in CsO"}, "standard_errors": {}, "definitions": {"valence_offset_eV": "The film's valence edge less the substrate's.", "conduction_offset_eV": "The film's conduction edge less the substrate's.", "work_of_separation_J_per_m2": "The energy to part the interface into two relaxed slabs, with the film still strained.", "shortest_distance_across_A": "The shortest distance between an atom of the substrate and one of the film.", "interface_dipole_eV": "How far joining raises the film's levels against the substrate's, from where a common vacuum level puts them."}, "search": ["the learned potential PET-MAD, with D3's dispersion, relaxed 32 placings, and has a work of separation of 1.28 J/m² for this one", "Ga₂O₃ ends, before relaxing and in one cell of its face, in Ga, O₃ at 0.8 Å, Ga at 1.6 Å, Ga at 2.2 Å", "CsO ends, before relaxing and in one cell of its face, in O, Cs₂ at 0.8 Å, O at 1.5 Å"], "other_endings": [], "bonding": "shortest distance across 1.90 Å (O–Ga, the film's atom first); contacts within 1.17 times their covalent radii and 0.7 Å of both atoms' shortest: O–Ga 3.1 per nm² at 1.90–1.91 Å, Cs–O 15.5 per nm² at 2.93–3.50 Å, Cs–Ga 1.5 per nm² at 3.60 Å", "structure": {"cell_A": [[0.0, 8.635, 0.0], [-7.478, -4.318, 0.0], [0.0, 0.0, 50.4]], "symbols": "Ga O O O Ga Ga O O O Ga Ga O O O Ga Ga O O O Ga Ga O O O Ga Ga O O O Ga Ga O O O Ga Ga O O O Ga Ga O O O Ga Ga O O O Ga Ga O O O Ga Ga O O O Ga Ga O O O Ga Ga O O O Ga Ga O O O Ga Ga O O O Ga Ga O O O Ga Ga O O O Ga Ga O O O Ga Ga O O O Ga Ga O O O Ga Ga O O O Ga Ga O O O Ga Ga O O O Ga O Cs Cs O O Cs Cs O O Cs Cs O O Cs Cs O O Cs Cs O O Cs Cs O O Cs Cs O O Cs Cs O O Cs Cs O O Cs Cs O O Cs Cs O O Cs Cs O", "substrate_atoms": 120, "positions_from_the_learned_potential_A": [[-4.99, 2.88, 7.61], [-3.22, 2.94, 7.75], [-5.92, 4.38, 7.75], [-0.83, 1.32, 7.75], [-2.49, 1.44, 8.64], [-2.49, 4.32, 8.99], [-1.73, 2.78, 9.99], [-4.03, 1.43, 9.99], [-1.72, 0.11, 9.99], [-4.99, 2.88, 10.84], [-2.49, 1.44, 11.41], [-5.74, 1.57, 12.24], [-3.47, 2.88, 12.24], [-5.74, 4.19, 12.24], [-2.49, 4.32, 13.06], [-4.99, 2.88, 13.65], [-4.23, 1.31, 14.47], [-4.01, 4.32, 14.47], [-1.74, 3.01, 14.47], [-2.49, 1.44, 15.3], [-2.49, 4.32, 15.89], [-3.25, 0.13, 16.71], [-0.98, 1.44, 16.71], [-3.25, 2.75, 16.71], [-4.99, 2.88, 17.53], [-2.49, 1.44, 18.12], [-4.24, 4.19, 18.95], [-6.48, 2.86, 18.95], [-4.22, 1.58, 18.96], [-2.53, 4.33, 19.75], [-4.98, 2.88, 20.38], [-3.24, 2.99, 21.2], [-5.95, 4.33, 21.19], [-0.77, 1.43, 21.31], [-2.54, 1.45, 22.28], [-2.49, 4.32, 22.52], [-1.74, 2.82, 23.47], [-4.09, 1.46, 23.59], [-1.69, 0.07, 23.43], [-5.04, 2.99, 23.97], [-0.0, 2.88, 7.61], [-5.71, -1.38, 7.75], [-0.94, 4.38, 7.75], [-3.32, 5.63, 7.75], [-4.99, 5.76, 8.64], [-4.99, 0.0, 8.99], [-4.22, -1.54, 9.99], [-6.53, -2.88, 9.99], [-4.21, 4.42, 9.99], [-0.0, 2.88, 10.84], [-4.99, -2.88, 11.41], [-0.76, 1.57, 12.24], [-5.97, -1.44, 12.24], [-0.76, 4.19, 12.24], [-4.99, -0.0, 13.06], [-0.0, 2.88, 13.65], [-6.72, -3.01, 14.47], [-6.5, -0.0, 14.47], [-4.23, -1.31, 14.47], [-4.99, 5.76, 15.3], [-4.99, -0.0, 15.89], [-5.74, 4.45, 16.71], [-3.47, 5.76, 16.71], [-5.74, -1.57, 16.71], [-0.0, 2.88, 17.53], [-4.99, 5.76, 18.12], [-6.7, -0.13, 18.95], [-1.52, 2.91, 18.95], [-6.74, -2.77, 18.95], [-4.97, 0.04, 19.81], [-7.47, -1.45, 20.23], [-5.83, -1.37, 21.3], [-0.85, 4.26, 21.31], [-3.25, 5.63, 21.18], [-4.96, 5.74, 22.21], [-4.93, 0.05, 22.62], [-4.21, -1.49, 23.43], [-6.57, -2.95, 23.46], [-4.12, 4.47, 23.45], [-7.47, -1.45, 22.9], [-2.49, 7.2, 7.61], [-0.73, 7.26, 7.75], [-3.43, 0.06, 7.75], [-5.82, 1.32, 7.75], [-0.0, 5.76, 8.64], [-0.0, 0.0, 8.99], [-6.71, 2.78, 9.99], [-1.54, 5.75, 9.99], [-6.7, 0.11, 9.99], [-2.49, -1.44, 10.84], [-0.0, 5.76, 11.41], [-3.25, 5.89, 12.24], [-0.98, 7.2, 12.24], [-3.25, -0.13, 12.24], [-0.0, 8.64, 13.06], [-2.49, 7.2, 13.65], [-1.74, 5.63, 14.47], [-1.51, -0.0, 14.47], [-6.72, 3.01, 14.47], [-0.0, 5.76, 15.3], [-0.0, 8.64, 15.89], [-0.76, 4.45, 16.71], [-5.97, 1.44, 16.71], [-0.76, 7.07, 16.71], [-2.49, 7.2, 17.53], [-0.0, 5.76, 18.12], [-1.73, -0.12, 18.98], [-4.02, -1.43, 18.98], [-1.73, 5.88, 18.97], [-7.45, 4.27, 19.77], [-2.5, -1.42, 20.38], [-0.75, 7.31, 21.18], [-3.47, 0.03, 21.23], [-5.74, 1.32, 21.22], [-7.45, 1.46, 22.24], [-0.02, 8.61, 22.54], [-6.77, 2.82, 23.44], [-1.53, 5.65, 23.45], [-6.62, 0.07, 23.48], [-2.46, 7.12, 23.96], [-5.51, -0.52, 42.79], [-2.74, -0.98, 42.24], [-0.79, 4.26, 42.25], [-5.51, -0.52, 41.28], [-1.77, 5.96, 39.77], [-6.46, 1.14, 38.99], [-0.82, -0.0, 38.98], [-1.77, 5.96, 38.26], [-1.77, 1.64, 36.57], [-2.71, -1.02, 35.82], [-0.82, 4.3, 35.82], [-1.77, 1.64, 35.07], [-1.77, 5.96, 33.39], [-6.45, 1.14, 32.63], [-0.82, -0.02, 32.64], [-1.77, 5.96, 31.88], [-1.73, 1.67, 30.27], [-2.8, -0.98, 29.19], [-0.85, 4.35, 29.46], [-1.71, 1.7, 28.77], [-1.6, 6.5, 26.74], [-6.61, 1.13, 26.18], [-0.85, 0.53, 26.12], [-2.66, 7.04, 25.87], [-1.77, 1.64, 42.79], [-6.48, -3.14, 42.24], [-4.53, 2.1, 42.25], [-1.77, 1.64, 41.28], [-5.51, 3.8, 39.77], [-2.72, 3.3, 38.99], [-4.56, -2.16, 38.98], [-5.51, 3.8, 38.26], [-5.51, -0.52, 36.57], [-6.45, -3.18, 35.82], [-4.56, 2.14, 35.82], [-5.51, -0.52, 35.07], [-5.51, 3.8, 33.39], [-2.71, 3.3, 32.63], [-4.56, -2.17, 32.64], [-5.51, 3.8, 31.88], [-5.59, -0.56, 30.26], [-6.45, -3.24, 29.45], [-4.53, 2.12, 29.43], [-5.63, -0.55, 28.77], [-5.14, 3.49, 27.1], [-2.55, 3.87, 26.05], [-5.29, -2.17, 25.99], [-5.59, 3.64, 25.71]], "relaxed_positions_A": [[-4.99, 2.88, 7.61], [-3.22, 2.94, 7.75], [-5.92, 4.38, 7.75], [-0.83, 1.32, 7.75], [-2.49, 1.44, 8.64], [-2.49, 4.32, 8.99], [-1.73, 2.78, 9.99], [-4.03, 1.43, 9.99], [-1.72, 0.11, 9.99], [-4.99, 2.88, 10.84], [-2.49, 1.44, 11.41], [-5.74, 1.57, 12.24], [-3.47, 2.88, 12.24], [-5.74, 4.19, 12.24], [-2.49, 4.32, 13.06], [-4.99, 2.88, 13.65], [-4.23, 1.31, 14.47], [-4.01, 4.32, 14.47], [-1.74, 3.01, 14.47], [-2.49, 1.44, 15.3], [-2.49, 4.32, 15.89], [-3.25, 0.13, 16.71], [-0.98, 1.44, 16.71], [-3.25, 2.75, 16.71], [-4.99, 2.88, 17.53], [-2.49, 1.44, 18.12], [-4.24, 4.19, 18.93], [-6.49, 2.87, 18.93], [-4.22, 1.57, 18.94], [-2.53, 4.33, 19.75], [-4.98, 2.88, 20.38], [-3.24, 2.98, 21.17], [-5.95, 4.33, 21.16], [-0.77, 1.41, 21.27], [-2.53, 1.44, 22.27], [-2.5, 4.32, 22.5], [-1.73, 2.82, 23.43], [-4.09, 1.46, 23.54], [-1.7, 0.06, 23.4], [-5.03, 2.98, 23.96], [-0.0, 2.88, 7.61], [-5.71, -1.38, 7.75], [-0.94, 4.38, 7.75], [-3.32, 5.63, 7.75], [-4.99, 5.76, 8.64], [-4.99, 0.0, 8.99], [-4.22, -1.54, 9.99], [-6.53, -2.88, 9.99], [-4.21, 4.42, 9.99], [-0.0, 2.88, 10.84], [-4.99, -2.88, 11.41], [-0.76, 1.57, 12.24], [-5.97, -1.44, 12.24], [-0.76, 4.19, 12.24], [-4.99, 0.0, 13.06], [0.0, 2.88, 13.65], [-6.72, -3.01, 14.47], [-6.5, 0.0, 14.47], [-4.23, -1.31, 14.47], [-4.99, 5.76, 15.3], [-4.99, 0.0, 15.89], [-5.74, 4.45, 16.71], [-3.47, 5.76, 16.71], [-5.74, -1.57, 16.71], [0.0, 2.88, 17.53], [-4.99, 5.76, 18.12], [-6.7, -0.14, 18.94], [-1.52, 2.9, 18.93], [-6.74, -2.77, 18.93], [-4.97, 0.03, 19.8], [-7.48, -1.45, 20.23], [-5.83, -1.37, 21.27], [-0.87, 4.27, 21.25], [-3.26, 5.63, 21.15], [-4.96, 5.74, 22.2], [-4.94, 0.05, 22.6], [-4.22, -1.49, 23.4], [-6.56, -2.95, 23.44], [-4.13, 4.46, 23.41], [-7.46, -1.45, 22.94], [-2.49, 7.2, 7.61], [-0.73, 7.26, 7.75], [-3.43, 0.06, 7.75], [-5.82, 1.32, 7.75], [-0.0, 5.76, 8.64], [-0.0, 0.0, 8.99], [-6.71, 2.78, 9.99], [-1.54, 5.75, 9.99], [-6.7, 0.11, 9.99], [-2.49, -1.44, 10.84], [-0.0, 5.76, 11.41], [-3.25, 5.89, 12.24], [-0.98, 7.2, 12.24], [-3.25, -0.13, 12.24], [0.0, 8.64, 13.06], [-2.49, 7.2, 13.65], [-1.74, 5.63, 14.47], [-1.51, 0.0, 14.47], [-6.72, 3.01, 14.47], [0.0, 5.76, 15.3], [0.0, 8.64, 15.89], [-0.76, 4.45, 16.71], [-5.97, 1.44, 16.71], [-0.76, 7.07, 16.71], [-2.49, 7.2, 17.53], [0.0, 5.76, 18.12], [-1.73, -0.12, 18.96], [-4.02, -1.43, 18.97], [-1.73, 5.88, 18.94], [-7.46, 4.28, 19.77], [-2.5, -1.42, 20.38], [-0.75, 7.31, 21.16], [-3.47, 0.04, 21.2], [-5.75, 1.31, 21.19], [-7.45, 1.46, 22.21], [-0.02, 8.61, 22.53], [-6.75, 2.81, 23.4], [-1.54, 5.67, 23.4], [-6.63, 0.08, 23.45], [-2.47, 7.12, 23.95], [-5.53, -0.53, 42.76], [-2.76, -0.99, 42.21], [-0.81, 4.25, 42.23], [-5.53, -0.53, 41.26], [-1.79, 5.96, 39.74], [-6.48, 1.13, 38.96], [-0.84, -0.01, 38.96], [-1.79, 5.95, 38.23], [-1.79, 1.63, 36.55], [-2.73, -1.02, 35.79], [-0.84, 4.29, 35.8], [-1.79, 1.63, 35.04], [-1.79, 5.95, 33.36], [-6.47, 1.13, 32.61], [-0.84, -0.02, 32.61], [-1.79, 5.95, 31.85], [-1.75, 1.67, 30.19], [-2.79, -1.01, 29.24], [-0.84, 4.33, 29.49], [-1.71, 1.67, 28.7], [-1.57, 6.49, 26.67], [-6.57, 1.1, 26.24], [-0.87, 0.52, 26.18], [-2.66, 7.03, 25.84], [-1.79, 1.63, 42.76], [-6.5, -3.15, 42.21], [-4.55, 2.09, 42.23], [-1.79, 1.63, 41.26], [-5.53, 3.8, 39.74], [-2.74, 3.29, 38.96], [-4.58, -2.17, 38.96], [-5.53, 3.79, 38.23], [-5.53, -0.52, 36.55], [-6.47, -3.18, 35.79], [-4.58, 2.14, 35.8], [-5.53, -0.52, 35.04], [-5.53, 3.79, 33.36], [-2.73, 3.29, 32.61], [-4.58, -2.18, 32.61], [-5.53, 3.79, 31.85], [-5.58, -0.56, 30.19], [-6.46, -3.25, 29.48], [-4.53, 2.11, 29.44], [-5.62, -0.57, 28.7], [-5.13, 3.44, 27.07], [-2.53, 3.85, 26.08], [-5.27, -2.22, 26.07], [-5.57, 3.62, 25.68]], "largest_force_eV_per_A": 0.036}, "notes_on_the_results": {"warnings": ["The joined cell has rearranged, moving an atom of Ga in Ga₂O₃ by 1.3 Å and an atom of O in CsO by 1.4 Å, and another search could end elsewhere."]}, "run_times": ["structure search with the learned potential PET-MAD and D3 (168 atoms): 451 s on 16 vCPUs (Intel Xeon).", "r²SCAN+rVV10 potentials and edges of a bulk crystal in our DFT code, 2 runs (4 to 10 atoms): 5 to 12 s each on 16 vCPUs (AMD EPYC).", "HSE06 band edges of a bulk crystal in our DFT code, 2 runs (4 to 10 atoms): 7 to 8 s each on 16 vCPUs (AMD EPYC).", "r²SCAN+rVV10 relaxation of a slab in our DFT code, 3 runs (48 to 168 atoms): 50 to 540 s each on 16 vCPUs (Intel Xeon).", "r²SCAN+rVV10 single point of a slab in our DFT code, 3 runs (48 to 168 atoms): 51 to 429 s each on 16 vCPUs (Intel Xeon)."]}